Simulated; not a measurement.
{"formula": "Y2In3Ge", "space_group": "Pmm2", "property": "Bader charges", "method": {"name": "r²SCAN, with Bader's analysis of the density", "program": "our DFT code", "known_error": "In our tests on over 100 crystals, our DFT code's and VASP's mean charges of an element differed by 0.01 e in the median, and by about 0.3 e at most, in perchlorates, where our DFT code's match a calculation with all the electrons."}, "notes": ["Sites are numbered by element in the order of the structure's list, and are given only where an element's atoms differ by 0.05 e or more.", "A Bader charge is not an oxidation state: in a salt it's usually smaller, and in an alloy it also counts how the atoms share the space.", "Our own script averages the atoms' charges, and gives any maximum of the density on a bond between two like atoms of a non-metal or metalloid to those atoms.", "Electrons between the atoms, as in an electride, count as an atom's unless the density has a maximum there."], "values": {"mean_charges_e": {"Y": 1.53, "In": -0.64, "Ge": -1.14}, "charges_of_unlike_sites_e": {"In1": -0.63, "In2": -0.72, "In3": -0.57}, "mean_basin_volumes_Å3": {"Y": 18.2, "In": 28.3, "Ge": 26.6}}, "structure": {"cell": {"a": 3.899, "b": 4.717, "c": 8.047}, "sites": [["Y", "1a", 0, 0, 0], ["Y", "1b", 0, 0.5, 0.4613], ["In", "1c", 0.5, 0, 0.3112], ["In", "1c", 0.5, 0, 0.6529], ["In", "1d", 0.5, 0.5, 0.8283], ["Ge", "1d", 0.5, 0.5, 0.1563]], "relaxed_in": "r²SCAN", "starting_structure": "a guess, made by putting other elements into a structure that a learned potential had relaxed, and scaling its cell"}, "ground_state": {"method": "r²SCAN", "program": "our DFT code", "energy_above_hull_meV_per_atom": 195, "magnetic_order": "none"}, "run_times": {"this_property": ["Our DFT code, r²SCAN single point with Bader charges (6 atoms, 600 k-points): 31 s on 4 vCPUs (AMD EPYC)."]}}